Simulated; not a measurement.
{"formula": "La2Ru3Si5", "space_group": "Ibam", "property": "plasma frequency and Fermi velocity", "method": {"name": "r²SCAN", "program": "The DFT code and BoltzTraP2 26.3.1", "known_error": "In our tests on 28 metals, its plasma frequencies missed the measured ones by 13% in the median and were mostly too high, most of all in the magnets Fe and FeSn, at 1.7 and 2.6 times the measured."}, "notes": ["BoltzTraP2 interpolated the bands from 698 irreducible k-points. The sums over the Fermi surface are at 300 K, without spin–orbit coupling. The plasma frequency is Drude's, unscreened. All electrons are taken to have one mean free path λ, which isn't calculated. Correlations that make electrons heavier are left out."], "structure": {"cell": {"a": 9.852, "b": 12.274, "c": 5.763}, "sites": [["La", "8j", 0.2316, 0.3666, 0], ["Ru", "4a", 0, 0, 0.25], ["Ru", "8j", 0.0951, 0.6442, 0], ["Si", "4b", 0.5, 0, 0.25], ["Si", "8g", 0, 0.2115, 0.25], ["Si", "8j", 0.1598, 0.0982, 0]], "relaxed_in": "r²SCAN", "starting_structure": "a guess, made by putting other elements into another crystal's structure, and relaxing or resizing it with learned potentials"}, "values": {"plasma_frequency_eV": 1.63, "rms_fermi_velocity_1e5_m_per_s": 2.74, "resistivity_times_mean_free_path_1e-16_ohm_m2": 56.1, "lowest_plasma_frequency_eV": 1.39, "highest_plasma_frequency_eV": 2.01, "resistivity_times_mean_free_path_along_best_axis_1e-16_ohm_m2": 43.3, "resistivity_times_mean_free_path_along_worst_axis_1e-16_ohm_m2": 68.3}, "ground_state": {"method": "r²SCAN", "program": "dft", "energy_above_hull_meV_per_atom": 39, "magnetic_order": "none"}, "notes_on_the_results": {"notes": ["The plasma frequency is 2.01 eV along c, 1.42 along a and 1.39 along b, with a root mean square of 1.63. On their own k-mesh, these sums have 0.24 states per eV and atom at the Fermi level.", "The resistivity times λ is 43.3 × 10⁻¹⁶ Ω m² along c, 63.4 along a and 68.3 along b, with a harmonic mean of 56.1.", "The remaining notes are on the crystal's structure and ground state.", "The crystal lies 39 meV per atom above another structure of this formula, one built by analogy with a form of Sm₂Ru₃Si₅, in space group P4/mnc."]}, "run_times": {"this_property": ["r²SCAN single point with band energies, 7 runs (20 atoms, 144 k-points): from 14 s (bands at 51 k-points) to 80 s (bands at 698 k-points) on 16 vCPUs (AMD EPYC), summing to 5.3 min.", "BoltzTraP2, band interpolation and Boltzmann transport, 4 runs (20 atoms): from 3 s (7 bands, 51 irreducible k-points) to 4 s (8 bands, 698 irreducible k-points) on 4 vCPUs (AMD EPYC), summing to 13 s.", "Together these used 85 vCPU-minutes."]}}